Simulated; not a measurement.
{"material": "P4/nmm CaHI(001) on P-3m1 BaMg₂As₂(0001)", "family": "junctions of semiconductors and insulators", "design": {"substrate": "BaMg2As2", "film": "CaHI", "fit": 1}, "method": "One abrupt interface between two stoichiometric slabs in vacuum, at 0 K, with the film strained to the substrate. Indices are on the axes of each space group's standard setting. Each crystal was relaxed beforehand in r²SCAN+rVV10 in VASP. The learned potential PET-MAD ranked its faces and endings, and with D3 chose the arrangement, and but for magnetic metals and some other magnets set the film's thinning and inner displacements and each slab's far face, which DFT holds as they are. r²SCAN+rVV10 in our DFT code (PAW, 480 eV, dipole correction) relaxed up to 6 Å on each side of the interface, and the same atoms of each slab alone, for up to three pairs of endings. The values are those of the pair with the highest work of separation less the cost of its two cuts, which is the potential's less what the bare slabs gain in DFT. Band edges are those of the unstrained bulk crystals in HSE06, plus any spin–orbit shift from r²SCAN in VASP, lined up by the atoms' potentials in each slab's middle, and followed to the interface along any field there.", "check_against_measurements": {"summary": "The valence offsets were compared with published measurements on 103 pairs, whatever face was measured, and the conduction offsets on 40, many of them derived from measured gaps. They were 0.91 and 0.93 eV off (root mean square). Half of the valence offsets were within 0.38 eV, but 19 missed by over 1 eV, and the worst by 3.9 eV. Sorted afterwards, those with a face that is said to be made neutral by a partly filled plane, or with a warning of a field, did no better than predicting no change, and those with a gap of over 6 eV were about 1.2 eV off. The work and the dipole are unchecked. About a fifth of the library was added after this comparison: most of its magnets, ordered alloys and semimetals, every crystal of over 24 atoms, and those with Pr, Nd or a noble gas.", "properties": {"valence offset": {"bar": "missed, with a mean error in a change of 0.92 eV, against a bar of 0.35 and 1.76 for predicting no change", "least_change_taken_as_resolved": "0.95 eV"}, "conduction offset": {"bar": "missed, with a mean error in a change of 0.70 eV, against a bar of 0.35 and 1.42 for predicting no change", "least_change_taken_as_resolved": "0.95 eV"}}}, "warnings": ["Nothing tests how far the two crystals would react in time, or whether this interface could be grown. Other faces, endings or oxygen contents can give very different values."], "substrate": {"formula": "BaMg2As2", "space_group": "P-3m1", "lattice_lengths_A": [4.468, 4.468, 7.729], "face": "(0001)", "cells_in_the_ending": 1, "outer_planes_before_relaxing": "Mg, As at 0.8 Å, Ba at 2.9 Å", "on_the_relaxed_bare_face": "each element's outermost atom lies at a depth of 0.0 Å for Mg, 0.6 Å for As and 2.8 Å for Ba", "hse06_gap_eV": 1.57, "r2scan_rvv10_gap_without_spin_orbit_coupling_eV": 1.4, "spin_orbit_coupling_included": true, "bare_ionisation_energy_eV": 4.26, "bare_electron_affinity_eV": 2.69}, "film": {"formula": "CaHI", "space_group": "P4/nmm", "lattice_lengths_A": [4.012, 4.012, 8.758], "face": "(001)", "cells_in_the_ending": 1, "outer_planes_before_relaxing": "I, Ca at 1.6 Å, H₂ at 2.8 Å", "on_the_relaxed_bare_face": "each element's outermost atom lies at a depth of 0.0 Å for I, 1.6 Å for Ca and 2.9 Å for H", "note": "The lattice lengths are the unstrained crystal's, and the bare levels the strained film's.", "hse06_gap_eV": 3.91, "r2scan_rvv10_gap_without_spin_orbit_coupling_eV": 3.6, "spin_orbit_coupling_included": true, "bare_ionisation_energy_eV": 6.52, "bare_electron_affinity_eV": 2.61}, "fit": "8 cells of CaHI(001) on 7 of BaMg₂As₂(0001), with [010] along [1-100], in 121.0 Å² and 249 atoms; the film is strained by −2.5% and −3.5% in the plane and +5.8% along its normal", "values": {"valence_offset_eV": -2.8, "conduction_offset_eV": -0.45, "work_of_separation_J_per_m2": 0.28, "shortest_distance_across_A": 3.16, "interface_dipole_eV": -0.53, "alignment": "staggered (type II), with the lower conduction edge in CaHI and the higher valence edge in BaMg₂As₂"}, "standard_errors": {}, "definitions": {"valence_offset_eV": "The film's valence edge less the substrate's.", "conduction_offset_eV": "The film's conduction edge less the substrate's.", "work_of_separation_J_per_m2": "The energy to part the interface into two relaxed slabs, with the film still strained.", "shortest_distance_across_A": "The shortest distance between an atom of the substrate and one of the film.", "interface_dipole_eV": "How far joining raises the film's levels against the substrate's, from where a common vacuum level puts them."}, "search": ["the learned potential PET-MAD, with D3's dispersion, relaxed 32 placings, and has a work of separation of 0.36 J/m² for this one", "BaMg₂As₂ ends, before relaxing and in one cell of its face, in Mg, As at 0.8 Å, Ba at 2.9 Å", "CaHI ends, before relaxing and in one cell of its face, in I, Ca at 1.6 Å, H₂ at 2.8 Å"], "other_endings": [], "bonding": "shortest distance across 3.16 Å (I–Mg, the film's atom first); contacts within 1.17 times their covalent radii and 0.7 Å of both atoms' shortest: I–Mg 3.3 per nm² at 3.16–3.26 Å", "structure": {"cell_A": [[0.0, 7.739, 0.0], [-15.638, -3.869, 0.0], [0.0, 0.0, 61.44]], "symbols": "Mg As Ba As Mg Mg As Ba As Mg Mg As Ba As Mg Mg As Ba As Mg Mg As Ba As Mg Mg As Ba As Mg Mg As Ba As Mg Mg As Ba As Mg Mg As Ba As Mg Mg As Ba As Mg Mg As Ba As Mg Mg As Ba As Mg Mg As Ba As Mg Mg As Ba As Mg Mg As Ba As Mg Mg As Ba As Mg Mg As Ba As Mg Mg As Ba As Mg Mg As Ba As Mg Mg As Ba As Mg Mg As Ba As Mg I Ca H H Ca I I Ca H H Ca I I Ca H H Ca I I Ca H H Ca I I Ca H H Ca I I Ca H H Ca I I Ca H H Ca I I Ca H H Ca I I Ca H H Ca I I Ca H H Ca I I Ca H H Ca I I Ca H H Ca I I Ca H H Ca I I Ca H H Ca I I Ca H H Ca I I Ca H H Ca I I Ca H H Ca I I Ca H H Ca I I Ca H H Ca I I Ca H H Ca I I Ca H H Ca I I Ca H H Ca I I Ca H H Ca I I Ca H H Ca I", "substrate_atoms": 105, "positions_from_the_learned_potential_A": [[-11.17, 1.29, 6.53], [-13.41, 2.58, 7.1], [-13.4, 0.0, 9.3], [-11.17, 1.29, 11.41], [-13.4, 2.58, 12.2], [-11.17, 1.29, 14.1], [-13.4, 2.58, 14.9], [-13.4, -0.0, 17.02], [-11.17, 1.29, 19.13], [-13.4, 2.58, 19.93], [-11.17, 1.29, 21.83], [-13.4, 2.58, 22.63], [-13.4, 0.0, 24.76], [-11.19, 1.28, 26.9], [-13.41, 2.58, 27.57], [-6.71, 1.29, 6.53], [-8.94, 2.58, 7.1], [-8.93, 0.0, 9.3], [-6.7, 1.29, 11.41], [-8.94, 2.58, 12.2], [-6.7, 1.29, 14.1], [-8.94, 2.58, 14.9], [-8.94, -0.0, 17.02], [-6.7, 1.29, 19.13], [-8.94, 2.58, 19.93], [-6.7, 1.29, 21.83], [-8.94, 2.58, 22.63], [-8.94, 0.0, 24.77], [-6.72, 1.29, 26.88], [-8.96, 2.59, 27.56], [-8.94, 5.16, 6.53], [-11.17, -1.29, 7.1], [-11.17, 3.87, 9.3], [-8.94, 5.16, 11.41], [-11.17, -1.29, 12.2], [-8.94, 5.16, 14.1], [-11.17, -1.29, 14.9], [-11.17, 3.87, 17.02], [-8.94, 5.16, 19.13], [-11.17, -1.29, 19.93], [-8.94, 5.16, 21.83], [-11.17, -1.29, 22.63], [-11.17, 3.87, 24.77], [-8.92, 5.16, 26.88], [-11.15, -1.29, 27.54], [-2.24, 1.29, 6.53], [-4.47, 2.58, 7.1], [-4.47, 0.0, 9.3], [-2.23, 1.29, 11.41], [-4.47, 2.58, 12.2], [-2.23, 1.29, 14.1], [-4.47, 2.58, 14.9], [-4.47, -0.0, 17.02], [-2.23, 1.29, 19.13], [-4.47, 2.58, 19.93], [-2.23, 1.29, 21.83], [-4.47, 2.58, 22.63], [-4.47, -0.0, 24.77], [-2.24, 1.28, 26.86], [-4.49, 2.58, 27.54], [-4.47, 5.16, 6.53], [-6.71, -1.29, 7.1], [-6.7, 3.87, 9.3], [-4.47, 5.16, 11.41], [-6.7, -1.29, 12.2], [-4.47, 5.16, 14.1], [-6.7, -1.29, 14.9], [-6.7, 3.87, 17.02], [-4.47, 5.16, 19.13], [-6.7, -1.29, 19.93], [-4.47, 5.16, 21.83], [-6.7, -1.29, 22.63], [-6.7, 3.87, 24.77], [-4.45, 5.15, 26.9], [-6.68, -1.29, 27.56], [-13.41, -2.58, 6.53], [-0.0, 2.58, 7.1], [-15.64, -3.86, 9.3], [-13.4, -2.58, 11.41], [0.0, 2.58, 12.2], [-13.4, -2.58, 14.1], [0.0, 2.58, 14.9], [0.0, 0.0, 17.02], [-13.4, -2.58, 19.13], [0.0, 2.58, 19.93], [-13.4, -2.58, 21.83], [0.0, 2.58, 22.63], [-0.0, 7.73, 24.77], [-13.4, -2.58, 26.86], [-0.0, 2.58, 27.51], [-0.0, 5.16, 6.53], [-2.24, 6.45, 7.1], [-2.23, 3.87, 9.3], [0.0, 5.16, 11.41], [-2.23, 6.45, 12.2], [0.0, 5.16, 14.1], [-2.23, 6.45, 14.9], [-2.23, 3.87, 17.02], [0.0, 5.16, 19.13], [-2.23, 6.45, 19.93], [0.0, 5.16, 21.83], [-2.23, 6.45, 22.63], [-2.24, 3.87, 24.76], [-15.64, 1.28, 26.91], [-2.22, 6.45, 27.57], [-3.93, 1.0, 54.91], [-1.97, 2.94, 53.27], [-1.97, 1.0, 52.01], [-3.93, 2.94, 52.02], [-3.93, 1.0, 50.77], [-1.97, 2.94, 49.12], [-3.93, 1.0, 45.67], [-1.97, 2.94, 44.02], [-1.97, 1.0, 42.76], [-3.93, 2.94, 42.77], [-3.93, 1.0, 41.5], [-1.97, 2.94, 39.85], [-3.93, 1.0, 36.41], [-1.98, 2.94, 34.8], [-1.98, 1.0, 33.52], [-3.93, 2.94, 33.53], [-3.93, 1.01, 32.3], [-1.97, 2.95, 30.64], [-3.93, 4.87, 54.91], [-1.97, 6.81, 53.27], [-1.97, 4.87, 52.01], [-3.93, -0.93, 52.02], [-3.93, 4.87, 50.77], [-1.97, 6.81, 49.12], [-3.93, 4.87, 45.67], [-1.97, 6.81, 44.02], [-1.97, 4.87, 42.76], [-3.93, -0.93, 42.77], [-3.93, 4.87, 41.5], [-1.97, 6.81, 39.85], [-3.93, 4.87, 36.41], [-1.98, 6.81, 34.8], [-1.98, 4.88, 33.52], [-3.93, -0.93, 33.51], [-3.93, 4.87, 32.3], [-1.99, 6.8, 30.63], [-7.84, 1.0, 54.91], [-5.88, 2.94, 53.27], [-5.88, 1.0, 52.01], [-7.84, 2.94, 52.02], [-7.84, 1.0, 50.77], [-5.88, 2.94, 49.12], [-7.84, 1.0, 45.67], [-5.88, 2.94, 44.02], [-5.88, 1.0, 42.76], [-7.84, 2.94, 42.77], [-7.84, 1.0, 41.5], [-5.88, 2.94, 39.85], [-7.84, 1.0, 36.41], [-5.89, 2.94, 34.8], [-5.89, 1.0, 33.52], [-7.84, 2.94, 33.52], [-7.84, 1.01, 32.3], [-5.85, 2.94, 30.63], [-7.84, 4.87, 54.91], [-5.88, -0.93, 53.27], [-5.88, 4.87, 52.01], [-7.84, -0.93, 52.02], [-7.84, 4.87, 50.77], [-5.88, -0.93, 49.12], [-7.84, 4.87, 45.67], [-5.88, -0.93, 44.02], [-5.88, 4.87, 42.76], [-7.84, -0.93, 42.77], [-7.84, 4.87, 41.5], [-5.88, -0.93, 39.85], [-7.84, 4.87, 36.41], [-5.89, -0.93, 34.8], [-5.89, 4.88, 33.52], [-7.85, -0.93, 33.52], [-7.84, 4.88, 32.3], [-5.92, -0.93, 30.62], [-11.75, 1.0, 54.91], [-9.79, 2.94, 53.27], [-9.79, 1.0, 52.01], [-11.75, 2.94, 52.02], [-11.75, 1.0, 50.77], [-9.79, 2.94, 49.12], [-11.75, 1.0, 45.67], [-9.79, 2.94, 44.02], [-9.79, 1.0, 42.76], [-11.75, 2.94, 42.77], [-11.75, 1.0, 41.5], [-9.79, 2.94, 39.85], [-11.75, 1.0, 36.41], [-9.8, 2.94, 34.8], [-9.8, 1.01, 33.52], [-11.75, 2.94, 33.51], [-11.75, 1.0, 32.3], [-9.76, 2.94, 30.62], [-11.75, -2.87, 54.91], [-9.79, -0.93, 53.27], [-9.79, 4.87, 52.01], [-11.75, -0.93, 52.02], [-11.75, -2.87, 50.77], [-9.79, -0.93, 49.12], [-11.75, -2.87, 45.67], [-9.79, -0.93, 44.02], [-9.79, 4.87, 42.76], [-11.75, -0.93, 42.77], [-11.75, -2.87, 41.5], [-9.79, -0.93, 39.85], [-11.75, -2.87, 36.41], [-9.8, -0.93, 34.8], [-9.79, 4.87, 33.51], [-11.75, -0.93, 33.53], [-11.75, -2.86, 32.3], [-9.83, -0.93, 30.63], [-0.02, 4.87, 54.91], [-13.7, 2.94, 53.27], [-13.7, 1.0, 52.01], [-0.02, 6.81, 52.02], [-0.02, 4.87, 50.77], [-13.7, 2.94, 49.12], [-0.02, 4.87, 45.67], [-13.7, 2.94, 44.02], [-13.7, 1.0, 42.76], [-0.02, 6.81, 42.77], [-0.02, 4.87, 41.5], [-13.7, 2.94, 39.85], [-0.02, 4.87, 36.41], [-13.71, 2.94, 34.8], [-13.71, 1.01, 33.52], [-0.02, 6.81, 33.51], [-0.02, 4.87, 32.3], [-13.69, 2.94, 30.63], [-0.02, 1.0, 54.91], [-13.7, -0.93, 53.27], [-13.7, -2.87, 52.01], [-0.02, 2.94, 52.02], [-0.02, 1.0, 50.77], [-13.7, -0.93, 49.12], [-0.02, 1.0, 45.67], [-13.7, -0.93, 44.02], [-13.7, -2.87, 42.76], [-0.02, 2.94, 42.77], [-0.02, 1.0, 41.5], [-13.7, -0.93, 39.85], [-0.02, 1.0, 36.41], [-13.71, -0.93, 34.8], [-13.71, -2.87, 33.52], [-0.02, 2.94, 33.54], [-0.02, 1.02, 32.3], [-13.71, -0.92, 30.64]], "relaxed_positions_A": [[-11.17, 1.29, 6.53], [-13.41, 2.58, 7.1], [-13.4, 0.0, 9.3], [-11.17, 1.29, 11.41], [-13.4, 2.58, 12.2], [-11.17, 1.29, 14.1], [-13.4, 2.58, 14.9], [-13.4, 0.0, 17.02], [-11.17, 1.29, 19.13], [-13.4, 2.58, 19.93], [-11.17, 1.29, 21.83], [-13.4, 2.58, 22.63], [-13.4, 0.0, 24.74], [-11.18, 1.28, 26.93], [-13.41, 2.57, 27.53], [-6.71, 1.29, 6.53], [-8.94, 2.58, 7.1], [-8.93, 0.0, 9.3], [-6.7, 1.29, 11.41], [-8.94, 2.58, 12.2], [-6.7, 1.29, 14.1], [-8.94, 2.58, 14.9], [-8.94, 0.0, 17.02], [-6.7, 1.29, 19.13], [-8.94, 2.58, 19.93], [-6.7, 1.29, 21.83], [-8.94, 2.58, 22.63], [-8.94, -0.0, 24.75], [-6.72, 1.28, 26.92], [-8.95, 2.57, 27.53], [-8.94, 5.16, 6.53], [-11.17, -1.29, 7.1], [-11.17, 3.87, 9.3], [-8.94, 5.16, 11.41], [-11.17, -1.29, 12.2], [-8.94, 5.16, 14.1], [-11.17, -1.29, 14.9], [-11.17, 3.87, 17.02], [-8.94, 5.16, 19.13], [-11.17, -1.29, 19.93], [-8.94, 5.16, 21.83], [-11.17, -1.29, 22.63], [-11.17, 3.86, 24.75], [-8.92, 5.15, 26.92], [-11.16, -1.3, 27.51], [-2.24, 1.29, 6.53], [-4.47, 2.58, 7.1], [-4.47, 0.0, 9.3], [-2.23, 1.29, 11.41], [-4.47, 2.58, 12.2], [-2.23, 1.29, 14.1], [-4.47, 2.58, 14.9], [-4.47, 0.0, 17.02], [-2.23, 1.29, 19.13], [-4.47, 2.58, 19.93], [-2.23, 1.29, 21.83], [-4.47, 2.58, 22.63], [-4.47, -0.01, 24.75], [-2.24, 1.28, 26.91], [-4.48, 2.57, 27.5], [-4.47, 5.16, 6.53], [-6.71, -1.29, 7.1], [-6.7, 3.87, 9.3], [-4.47, 5.16, 11.41], [-6.7, -1.29, 12.2], [-4.47, 5.16, 14.1], [-6.7, -1.29, 14.9], [-6.7, 3.87, 17.02], [-4.47, 5.16, 19.13], [-6.7, -1.29, 19.93], [-4.47, 5.16, 21.83], [-6.7, -1.29, 22.63], [-6.7, 3.87, 24.74], [-4.46, 5.15, 26.93], [-6.69, -1.3, 27.53], [-13.41, -2.58, 6.53], [-0.0, 2.58, 7.1], [-15.64, -3.86, 9.3], [-13.4, -2.58, 11.41], [0.0, 2.58, 12.2], [-13.4, -2.58, 14.1], [0.0, 2.58, 14.9], [0.0, 0.0, 17.02], [-13.4, -2.58, 19.13], [0.0, 2.58, 19.93], [-13.4, -2.58, 21.83], [0.0, 2.58, 22.63], [0.0, 7.73, 24.75], [-13.39, -2.59, 26.91], [0.0, 2.57, 27.49], [-0.0, 5.16, 6.53], [-2.24, 6.45, 7.1], [-2.23, 3.87, 9.3], [0.0, 5.16, 11.41], [-2.23, 6.45, 12.2], [0.0, 5.16, 14.1], [-2.23, 6.45, 14.9], [-2.23, 3.87, 17.02], [0.0, 5.16, 19.13], [-2.23, 6.45, 19.93], [0.0, 5.16, 21.83], [-2.23, 6.45, 22.63], [-2.23, 3.87, 24.74], [-15.64, 1.28, 26.94], [-2.23, 6.44, 27.53], [-3.93, 1.02, 54.92], [-1.98, 2.95, 53.28], [-1.98, 1.02, 52.02], [-3.93, 2.95, 52.03], [-3.93, 1.02, 50.78], [-1.98, 2.95, 49.13], [-3.93, 1.02, 45.68], [-1.98, 2.95, 44.03], [-1.98, 1.02, 42.77], [-3.93, 2.95, 42.78], [-3.93, 1.02, 41.51], [-1.98, 2.95, 39.86], [-3.93, 1.02, 36.42], [-1.98, 2.95, 34.79], [-1.98, 1.01, 33.54], [-3.93, 2.95, 33.55], [-3.93, 1.03, 32.3], [-1.97, 2.96, 30.68], [-3.93, 4.89, 54.92], [-1.98, 6.82, 53.28], [-1.98, 4.89, 52.02], [-3.93, -0.92, 52.03], [-3.93, 4.89, 50.78], [-1.98, 6.82, 49.13], [-3.93, 4.89, 45.68], [-1.98, 6.82, 44.03], [-1.98, 4.89, 42.77], [-3.93, -0.92, 42.78], [-3.93, 4.89, 41.51], [-1.98, 6.82, 39.86], [-3.93, 4.89, 36.42], [-1.98, 6.82, 34.8], [-1.98, 4.9, 33.54], [-3.94, -0.91, 33.53], [-3.93, 4.88, 32.29], [-1.98, 6.83, 30.67], [-7.84, 1.02, 54.92], [-5.88, 2.95, 53.28], [-5.88, 1.02, 52.02], [-7.84, 2.95, 52.03], [-7.84, 1.02, 50.78], [-5.89, 2.95, 49.13], [-7.84, 1.02, 45.68], [-5.89, 2.95, 44.03], [-5.89, 1.02, 42.77], [-7.84, 2.95, 42.78], [-7.84, 1.02, 41.51], [-5.89, 2.95, 39.86], [-7.84, 1.02, 36.42], [-5.89, 2.95, 34.79], [-5.89, 1.01, 33.53], [-7.84, 2.95, 33.54], [-7.84, 1.02, 32.29], [-5.87, 2.96, 30.66], [-7.84, 4.89, 54.92], [-5.88, -0.92, 53.28], [-5.88, 4.89, 52.02], [-7.84, -0.92, 52.03], [-7.84, 4.89, 50.78], [-5.89, -0.92, 49.13], [-7.84, 4.89, 45.68], [-5.89, -0.92, 44.03], [-5.89, 4.89, 42.77], [-7.84, -0.92, 42.78], [-7.84, 4.89, 41.51], [-5.89, -0.92, 39.86], [-7.84, 4.89, 36.42], [-5.89, -0.92, 34.8], [-5.89, 4.89, 33.54], [-7.84, -0.92, 33.54], [-7.84, 4.89, 32.29], [-5.9, -0.92, 30.66], [-11.75, 1.02, 54.92], [-9.79, 2.95, 53.28], [-9.79, 1.02, 52.02], [-11.75, 2.95, 52.03], [-11.75, 1.02, 50.78], [-9.8, 2.95, 49.13], [-11.75, 1.02, 45.68], [-9.8, 2.95, 44.03], [-9.8, 1.02, 42.77], [-11.75, 2.95, 42.78], [-11.75, 1.02, 41.51], [-9.8, 2.95, 39.86], [-11.75, 1.02, 36.42], [-9.79, 2.95, 34.8], [-9.8, 1.02, 33.54], [-11.75, 2.96, 33.53], [-11.75, 1.01, 32.29], [-9.78, 2.95, 30.65], [-11.75, -2.85, 54.92], [-9.79, -0.92, 53.28], [-9.79, 4.89, 52.02], [-11.75, -0.92, 52.03], [-11.75, -2.85, 50.78], [-9.8, -0.92, 49.13], [-11.75, -2.85, 45.68], [-9.8, -0.92, 44.03], [-9.8, 4.89, 42.77], [-11.75, -0.92, 42.78], [-11.75, -2.85, 41.51], [-9.8, -0.92, 39.86], [-11.75, -2.85, 36.42], [-9.8, -0.92, 34.79], [-9.79, 4.88, 33.53], [-11.75, -0.92, 33.55], [-11.75, -2.84, 32.3], [-9.81, -0.91, 30.66], [-0.02, 4.89, 54.92], [-13.7, 2.95, 53.28], [-13.7, 1.02, 52.02], [-0.02, 6.82, 52.03], [-0.02, 4.89, 50.78], [-13.71, 2.95, 49.13], [-0.02, 4.89, 45.68], [-13.71, 2.95, 44.03], [-13.7, 1.02, 42.77], [-0.02, 6.82, 42.78], [-0.02, 4.89, 41.51], [-13.71, 2.95, 39.86], [-0.02, 4.89, 36.42], [-13.7, 2.95, 34.8], [-13.7, 1.03, 33.54], [-0.02, 6.83, 33.53], [-0.02, 4.88, 32.3], [-13.7, 2.96, 30.66], [-0.02, 1.02, 54.92], [-13.7, -0.92, 53.28], [-13.7, -2.85, 52.02], [-0.02, 2.95, 52.03], [-0.02, 1.02, 50.78], [-13.71, -0.92, 49.13], [-0.02, 1.02, 45.68], [-13.71, -0.92, 44.03], [-13.7, -2.85, 42.77], [-0.02, 2.95, 42.78], [-0.02, 1.02, 41.51], [-13.71, -0.92, 39.86], [-0.02, 1.02, 36.42], [-13.7, -0.92, 34.79], [-13.7, -2.86, 33.54], [-0.02, 2.95, 33.56], [-0.02, 1.03, 32.3], [-13.71, -0.91, 30.68]], "largest_force_eV_per_A": 0.027}, "run_times": ["structure search with the learned potential PET-MAD and D3 (249 atoms): 181 s on 16 vCPUs (AMD EPYC).", "r²SCAN+rVV10 potentials and edges of a bulk crystal in our DFT code, 2 runs (5 to 6 atoms): 4 s each on 16 vCPUs (AMD EPYC).", "HSE06 band edges of a bulk crystal in our DFT code, 2 runs (5 to 6 atoms): 6 to 10 s each on 16 vCPUs (AMD EPYC).", "r²SCAN+rVV10 relaxation of a slab in our DFT code, 3 runs (105 to 249 atoms): 178 to 2,066 s each on 16 vCPUs (Intel Xeon).", "r²SCAN+rVV10 single point of a slab in our DFT code, 3 runs (105 to 249 atoms): 175 to 1,249 s each on 16 vCPUs (Intel Xeon)."]}